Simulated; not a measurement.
{"material": "amorphous Si₉₄Ti₆ oxynitride with 14% N", "family": "silicate, aluminate and oxynitride glasses", "design": {"Al": 0, "Mg": 0, "Sr": 0, "La": 0, "Y": 0, "Sc": 0, "Ta": 0, "Ti": 6, "nitrogen": 14}, "nominal_atomic_percent": {"Si": 32.76, "Ti": 2.09, "O": 56.03, "N": 9.12}, "method": "One small cell of this glass, which a learned potential quenched from the melt. r²SCAN in the DFT code relaxed the atoms without spin, in a cell whose volume the potential had set, and HSE06 was run on the result. A gap lies between a cell's highest filled and lowest empty levels at Γ, so tail and defect states count. The formation energy is from the elements' crystals and O₂ and N₂ molecules, with no correction. The quench is many orders of magnitude faster than any real melt's, and the glass has no hydrogen or pores, so a deposited film may be denser or lighter. This composition may crystallise, unmix or lose nitrogen when it is really melted.", "check_against_measurements": "None of these values has been checked against measurements.", "atoms_in_the_cell": {"N": 8, "O": 46, "Si": 27, "Ti": 2}, "shows_crystalline_order": false, "formation_energy_ev_per_atom": -2.568, "r2scan_gap_ev": 3.043, "hse06_gap_ev": 4.204, "relaxation": {"converged": true, "steps": 5, "energy_change_ev": -0.075, "largest_force_left_ev_per_angstrom": 0.053}, "structure_from_the_learned_potential": {"cubic_cell_side_angstrom": 10.544, "positions_angstrom": {"N": [[9.809, 1.886, 6.479], [2.867, 4.282, 9.364], [7.641, 1.253, 7.552], [4.211, 9.616, 8.428], [7.335, 7.355, 2.219], [9.81, 7.921, 9.471], [2.97, 7.159, 8.787], [2.298, 0.5, 6.903]], "O": [[9.493, 4.825, 5.155], [0.632, 3.279, 3.314], [0.912, 2.578, 8.747], [1.327, 9.408, 9.935], [5.885, 5.433, 3.704], [7.86, 1.403, 2.193], [0.024, 1.012, 2.214], [3.051, 5.388, 6.711], [9.372, 10.383, 0.283], [1.801, 2.621, 0.835], [6.377, 5.806, 10.403], [7.325, 6.484, 5.844], [4.842, 1.603, 7.67], [9.113, 9.926, 5.888], [9.856, 3.17, 1.029], [5.719, 0.39, 10.102], [9.933, 7.768, 1.618], [10.343, 7.864, 6.743], [5.2, 8.052, 3.996], [5.758, 2.68, 3.452], [6.315, 3.197, 9.855], [3.812, 10.113, 4.821], [1.058, 9.439, 4.998], [8.717, 9.694, 2.75], [4.978, 6.952, 1.697], [6.102, 0.1, 3.721], [9.989, 10.378, 8.336], [1.903, 3.233, 5.937], [2.949, 8.366, 6.394], [3.73, 4.211, 4.209], [3.043, 1.424, 9.438], [1.406, 5.398, 4.537], [9.473, 7.844, 4.231], [7.647, 3.894, 6.605], [3.648, 8.912, 0.29], [9.103, 5.831, 7.645], [7.741, 1.933, 4.808], [7.606, 4.268, 1.427], [6.277, 9.156, 5.898], [6.142, 8.418, 10.277], [5.263, 7.301, 7.347], [5.006, 4.143, 1.568], [7.84, 8.154, 7.728], [9.755, 5.276, 2.69], [9.629, 5.585, 0.143], [1.457, 7.022, 0.388]], "Si": [[2.906, 5.5, 8.341], [9.114, 0.428, 7.138], [0.542, 2.513, 1.857], [2.37, 8.128, 10.151], [5.048, 4.105, 3.223], [8.146, 2.386, 6.303], [2.484, 9.785, 5.735], [6.669, 7.764, 6.67], [10.256, 9.579, 9.705], [2.589, 4.569, 5.327], [2.193, 2.808, 9.769], [8.825, 8.088, 2.732], [3.556, 0.659, 8.081], [9.296, 7.428, 7.924], [10.152, 8.778, 5.398], [0.053, 4.689, 3.957], [5.87, 6.929, 3.078], [6.878, 1.517, 3.515], [5.332, 9.548, 4.616], [9.112, 0.386, 1.816], [9.168, 4.582, 1.326], [6.255, 4.297, 0.507], [4.947, 9.501, 9.991], [6.293, 7.173, 0.743], [3.885, 8.116, 7.676], [10.362, 7.016, 0.275], [8.396, 5.296, 6.263]], "Ti": [[1.052, 2.052, 7.017], [6.242, 1.648, 8.844]]}}, "structure_relaxed_by_dft": {"cubic_cell_side_angstrom": 10.544, "positions_angstrom": {"N": [[9.812, 1.875, 6.464], [2.843, 4.247, 9.334], [7.642, 1.259, 7.55], [4.228, 9.598, 8.421], [7.331, 7.369, 2.215], [9.806, 7.918, 9.477], [2.993, 7.146, 8.788], [2.311, 0.494, 6.922]], "O": [[9.509, 4.814, 5.173], [0.641, 3.287, 3.316], [0.909, 2.516, 8.741], [1.337, 9.407, 9.912], [5.872, 5.448, 3.698], [7.854, 1.406, 2.18], [0.017, 1.023, 2.221], [3.071, 5.408, 6.698], [9.382, 10.391, 0.277], [1.791, 2.611, 0.838], [6.386, 5.81, 10.388], [7.346, 6.501, 5.842], [4.851, 1.587, 7.706], [9.094, 9.917, 5.887], [9.858, 3.18, 1.047], [5.725, 0.377, 10.099], [9.957, 7.789, 1.614], [10.329, 7.863, 6.745], [5.203, 8.068, 3.98], [5.76, 2.691, 3.451], [6.266, 3.199, 9.872], [3.811, 10.133, 4.824], [1.056, 9.454, 5.016], [8.712, 9.703, 2.735], [4.985, 6.938, 1.684], [6.108, 0.104, 3.723], [10.002, 10.363, 8.322], [1.904, 3.26, 5.963], [2.957, 8.363, 6.386], [3.72, 4.212, 4.201], [3.062, 1.401, 9.467], [1.405, 5.41, 4.547], [9.468, 7.866, 4.226], [7.64, 3.9, 6.601], [3.659, 8.894, 0.299], [9.089, 5.834, 7.654], [7.747, 1.935, 4.8], [7.591, 4.276, 1.432], [6.258, 9.166, 5.904], [6.151, 8.415, 10.276], [5.272, 7.287, 7.341], [4.992, 4.169, 1.57], [7.825, 8.164, 7.733], [9.749, 5.274, 2.706], [9.631, 5.586, 0.162], [1.461, 7.01, 0.357]], "Si": [[2.911, 5.484, 8.338], [9.103, 0.421, 7.138], [0.539, 2.519, 1.865], [2.379, 8.127, 10.144], [5.045, 4.117, 3.221], [8.15, 2.39, 6.297], [2.489, 9.789, 5.749], [6.668, 7.777, 6.663], [10.264, 9.58, 9.702], [2.59, 4.579, 5.33], [2.18, 2.769, 9.769], [8.829, 8.097, 2.718], [3.552, 0.64, 8.105], [9.281, 7.432, 7.931], [10.153, 8.779, 5.408], [0.06, 4.691, 3.962], [5.861, 6.938, 3.063], [6.878, 1.521, 3.507], [5.324, 9.556, 4.612], [9.116, 0.399, 1.81], [9.159, 4.587, 1.343], [6.242, 4.306, 0.507], [4.95, 9.485, 9.988], [6.296, 7.166, 0.737], [3.891, 8.103, 7.663], [10.369, 7.009, 0.274], [8.403, 5.298, 6.27]], "Ti": [[1.049, 2.045, 6.997], [6.229, 1.644, 8.857]]}}, "run_times": ["a learned potential's quench at 7 K/ps in LAMMPS, 4 melts to a run, 4 runs (396 to 399 atoms): 4,044 to 4,147 s each on 4 vCPUs (AMD EPYC).", "a learned potential's quench of 6 small cells in LAMMPS (83 atoms): 198 s on 4 vCPUs (AMD EPYC).", "r²SCAN relaxation, 6 runs (78 to 83 atoms): 34 to 88 s each on 16 vCPUs (Intel Xeon).", "r²SCAN single point, 6 runs (78 to 83 atoms): 8 to 13 s each on 16 vCPUs (Intel Xeon).", "HSE06 single point, 6 runs (78 to 83 atoms): 18 to 32 s each on 16 vCPUs (Intel Xeon)."]}